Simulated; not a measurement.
{"material": "Fd-3m SrPd₂(100) on Cmc2₁ K₂Se₃(010)", "family": "metals on semiconductors and insulators", "design": {"substrate": "K2Se3", "film": "SrPd2", "fit": 1}, "method": "One abrupt interface between two stoichiometric slabs in vacuum, at 0 K, with the film strained to the substrate. Indices are on the axes of each space group's standard setting. Each crystal was relaxed beforehand in r²SCAN+rVV10 in VASP. The learned potential PET-MAD ranked its faces and endings, and with D3 chose the arrangement, and but for magnetic metals and some other magnets set the film's thinning and inner displacements and each slab's far face, which DFT holds as they are. r²SCAN+rVV10 in our DFT code (PAW, 480 eV, dipole correction) relaxed up to 6 Å on each side of the interface, and the same atoms of each slab alone, for up to three pairs of endings. The values are those of the pair with the highest work of separation less the cost of its two cuts, which is the potential's less what the bare slabs gain in DFT. Band edges are those of the unstrained bulk crystals in HSE06, plus any spin–orbit shift from r²SCAN in VASP, lined up by the atoms' potentials in each slab's middle, and followed to the interface along any field there.", "check_against_measurements": {"summary": "The barriers were compared with published measurements on 249 pairs, whatever face was measured and with a pair's two barriers related by its measured gap, and were 0.45 eV off for electrons and 0.53 for holes (root mean square), with the largest misses on wide gaps. Their differences between two substrates under one metal beat predicting none, though for electrons only narrowly without the gaps of over 5 eV, but those between two metals on one substrate didn't: they were 0.44 eV off against 0.38, though 70% of those measured at 0.2 eV or more had the right sign. The works were compared with those of 62 pairs, mostly from liquid drops on ceramics or glass and then raised by 28% (the median by which the solid metals' calculated surface energies exceed their liquids' measured surface tensions), and were 0.76 J/m² too high on average, most of all on nitrides, SiC and diamond, and their differences were worse than predicting none (1.04 against 0.54 J/m²). The dipole is unchecked. Where two metals' barriers were calculated to differ by 0.65 eV or more, the measured difference was typically a third of that, so a ranking of metals is the calculation's, and may not hold in real contacts. The 25 electron barriers that were calculated at 0.6 eV or less, with 1.5 eV or more for holes, were 0.5 eV too low on average. About a fifth of the library was added after this comparison: most of its magnets, ordered alloys and semimetals, every crystal of over 24 atoms, and those with Pr, Nd or a noble gas. Eleven electron barriers with those metals, seven of them Cr's, were then 0.77 eV off, or 0.43 without Cr on BN, which was 2.2 eV too low. Three more were stopped unfinished.", "properties": {"electron barrier": {"bar": "missed, with an error in a change of substrate of 0.63 eV, against a bar of 0.40 and 1.31 for predicting no change", "least_change_taken_as_resolved": "0.65 eV"}, "hole barrier": {"bar": "missed, with an error in a change of substrate of 0.80 eV, against a bar of 0.40 and 1.71 for predicting no change", "least_change_taken_as_resolved": "0.8 eV"}}, "failed": {"a barrier's change between two metals on one substrate": "an error of 0.44 eV, against a bar of 0.40 and 0.38 for predicting no change", "work of separation": "an error in a change of 1.04 J/m², against a bar of 0.45 and 0.54 for predicting no change"}}, "known_limit": "Against measurements of liquid metals on crystals with a gap, this method's works of separation did worse than predicting no change. They are those of ideal, clean faces, and can be many times the measured ones, above all on diamond, SiC and nitrides.", "warnings": ["Nothing tests how far the two crystals would react in time, or whether this interface could be grown. Other faces, endings or oxygen contents can give very different values."], "caution": "Some of these results are doubtful; see the notes after them.", "substrate": {"formula": "K2Se3", "space_group": "Cmc2_1", "lattice_lengths_A": [7.626, 10.361, 7.578], "face": "(010)", "cells_in_the_ending": 1, "outer_planes_before_relaxing": "Se, Se₂ at 0.5 Å, K₂ at 1.2 Å", "on_the_relaxed_bare_face": "each element's outermost atom lies at a depth of 0.0 Å for Se and 1.1 Å for K", "hse06_gap_eV": 1.48, "r2scan_rvv10_gap_without_spin_orbit_coupling_eV": 0.92, "spin_orbit_coupling_included": true, "bare_ionisation_energy_eV": 5.33, "bare_electron_affinity_eV": 3.85}, "film": {"formula": "SrPd2", "space_group": "Fd-3m", "lattice_lengths_A": [7.834, 7.834, 7.834], "face": "(100)", "cells_in_the_ending": 1, "outer_planes_before_relaxing": "Sr, Pd₂ at 1.0 Å, Sr at 2.0 Å, Pd₂ at 2.9 Å", "on_the_relaxed_bare_face": "each element's outermost atom lies at a depth of 0.0 Å for Sr and 1.2 Å for Pd", "note": "The lattice lengths are the unstrained crystal's, and the bare levels the strained film's.", "bare_work_function_eV": 2.42}, "fit": "2 cells of SrPd₂(100) on 1 of K₂Se₃(010), with [010] along [001], in 57.8 Å² and 86 atoms; the film is strained by −2.6% and −3.3% in the plane and +3.9% along its normal", "values": {"electron_barrier_eV": 0.14, "hole_barrier_eV": 1.34, "work_of_separation_J_per_m2": 1.94, "shortest_distance_across_A": 2.48, "interface_dipole_eV": -1.57}, "standard_errors": {"work_of_separation_J_per_m2": 0.03, "electron_barrier_eV": 0.2, "hole_barrier_eV": 0.2, "interface_dipole_eV": 0.41, "shortest_distance_across_A": 0.02}, "definitions": {"electron_barrier_eV": "The substrate's conduction edge less the Fermi level.", "hole_barrier_eV": "The Fermi level less the substrate's valence edge.", "work_of_separation_J_per_m2": "The energy to part the interface into two relaxed slabs, with the film still strained.", "shortest_distance_across_A": "The shortest distance between an atom of the substrate and one of the film.", "interface_dipole_eV": "How far joining raises the film's levels against the substrate's, from where a common vacuum level puts them.", "standard_errors": "Rough allowances for tied endings, a field in a slab, charge in r²SCAN's bands or a semimetal's gap on the k-mesh. They aren't statistical, and leave out the method's own error."}, "search": ["the learned potential PET-MAD, with D3's dispersion, relaxed 64 placings of 6 pairs of endings, and has a work of separation of 1.99 J/m² for this one", "K₂Se₃ ends, before relaxing and in one cell of its face, in Se, Se₂ at 0.5 Å, K₂ at 1.2 Å", "SrPd₂ ends, before relaxing and in one cell of its face, in Sr, Pd₂ at 1.0 Å, Sr at 2.0 Å, Pd₂ at 2.9 Å"], "other_endings": ["in the same DFT with SrPd₂ ending in Pd, Sr at 1.0 Å, Pd₂ at 2.0 Å, Sr at 2.9 Å (the cut goes through a plane of Pd₂, and leaves it partly filled, with Pd), which ranks 0.06 J/m² behind: electron barrier 0.09 eV, hole barrier 1.40 eV, dipole −0.86 eV and work of separation 1.99 J/m², with a bare work function of 3.07 eV for SrPd₂ and Pd–Se nearest across (its joined cell's furthest atom, of Se, moved 5.00 Å; less sure, for charge in r²SCAN's own bands, states deep in a bare slab's gap, a rearranged joined cell and the start of a reaction or of mixing)", "in the same DFT with SrPd₂ ending in Pd₂, Sr at 1.0 Å, Pd₂ at 2.0 Å, Sr at 2.9 Å, which ranks 0.20 J/m² behind: electron barrier 0.41 eV, hole barrier 1.07 eV, dipole −0.38 eV and work of separation 1.74 J/m², with a bare work function of 3.88 eV for SrPd₂ and Pd–Se nearest across (its joined cell's furthest atom, of Se, moved 4.25 Å; less sure, for states deep in a bare slab's gap, a rearranged joined cell and the start of a reaction or of mixing)", "another pair of endings ties with the first, in this ranking or in the potential's alone, so its values could have come first"], "bonding": "shortest distance across 2.48 Å (Pd–Se, the film's atom first); contacts within 1.17 times their covalent radii and 0.7 Å of both atoms' shortest: Pd–Se 6.9 per nm² at 2.48–2.60 Å, Sr–Se 8.7 per nm² at 2.98–3.20 Å, Sr–K 1.7 per nm² at 3.58 Å", "structure": {"cell_A": [[7.578, 0.0, 0.0], [0.0, 7.626, 0.0], [0.0, 0.0, 51.2]], "symbols": "Se Se Se K K K K Se Se Se Se Se Se K K K K Se Se Se Se Se Se K K K K Se Se Se Se Se Se K K K K Se Se Se Se Se Se K K K K Se Se Se Pd Pd Sr Pd Pd Sr Pd Pd Sr Pd Pd Sr Pd Pd Sr Pd Pd Sr Pd Pd Sr Pd Pd Sr Pd Pd Sr Pd Pd Sr Pd Pd Sr Pd Pd Sr", "substrate_atoms": 50, "positions_from_the_learned_potential_A": [[5.35, 3.83, 6.6], [6.55, 5.75, 7.27], [6.53, 1.88, 7.24], [1.6, 3.81, 7.66], [4.04, 7.63, 8.05], [0.03, 0.01, 9.82], [5.51, 3.81, 9.85], [2.67, 1.94, 10.39], [2.66, 5.69, 10.38], [1.28, 3.81, 10.93], [5.04, 0.0, 11.82], [6.44, 1.87, 12.35], [6.44, 5.76, 12.35], [1.68, 7.63, 12.97], [3.81, 3.81, 13.14], [0.02, 3.81, 14.86], [5.47, 0.0, 15.02], [2.66, 5.76, 15.64], [2.66, 1.87, 15.64], [1.25, 0.0, 16.17], [5.04, 3.81, 17.0], [6.44, 5.68, 17.53], [6.44, 1.95, 17.53], [1.68, 3.81, 18.15], [3.81, 0.0, 18.32], [0.02, 7.63, 20.04], [5.47, 3.81, 20.2], [2.66, 1.95, 20.82], [2.66, 5.68, 20.82], [1.25, 3.81, 21.35], [5.04, 0.0, 22.18], [6.44, 1.87, 22.71], [6.44, 5.76, 22.71], [1.68, 7.63, 23.33], [3.81, 3.81, 23.5], [0.02, 3.81, 25.22], [5.47, 0.0, 25.38], [2.66, 5.76, 26.0], [2.66, 1.87, 26.0], [1.24, 0.0, 26.53], [5.08, 3.71, 27.37], [6.4, 5.64, 27.96], [6.52, 1.86, 28.03], [1.69, 4.14, 28.62], [3.78, 7.61, 28.45], [6.3, 6.9, 31.1], [5.5, 3.6, 30.43], [4.74, 1.6, 32.84], [2.96, 6.17, 31.18], [0.05, 4.12, 32.79], [5.11, 5.57, 44.59], [3.2, 3.67, 44.6], [2.26, 6.53, 44.29], [7.01, 5.56, 42.67], [5.09, 7.48, 42.67], [4.15, 4.62, 41.83], [1.32, 5.58, 40.73], [3.19, 7.47, 40.73], [2.26, 2.71, 39.75], [3.21, 5.59, 38.73], [5.11, 3.68, 38.72], [4.2, 0.82, 37.71], [5.04, 5.56, 36.67], [3.2, 3.7, 36.79], [2.09, 6.63, 35.62], [6.95, 5.56, 34.72], [5.02, 7.4, 34.71], [4.09, 4.64, 33.5], [1.32, 1.76, 44.59], [6.99, 7.48, 44.6], [6.05, 2.71, 44.29], [3.22, 1.75, 42.67], [1.3, 3.67, 42.67], [0.36, 0.81, 41.83], [5.11, 1.76, 40.73], [6.98, 3.66, 40.73], [6.04, 6.52, 39.75], [6.99, 1.76, 38.73], [1.3, 7.46, 38.74], [0.3, 4.58, 37.7], [1.35, 1.74, 36.8], [6.97, 7.42, 36.75], [6.35, 2.46, 35.3], [3.24, 1.77, 34.9], [1.44, 3.71, 34.79], [1.86, 1.16, 32.37]], "relaxed_positions_A": [[5.35, 3.83, 6.6], [6.55, 5.75, 7.27], [6.53, 1.88, 7.24], [1.6, 3.81, 7.66], [4.04, 7.63, 8.05], [0.03, 0.01, 9.82], [5.51, 3.81, 9.85], [2.67, 1.94, 10.39], [2.66, 5.69, 10.38], [1.28, 3.81, 10.93], [5.04, 0.0, 11.82], [6.44, 1.87, 12.35], [6.44, 5.76, 12.35], [1.68, 7.63, 12.97], [3.81, 3.81, 13.14], [0.02, 3.81, 14.86], [5.47, 0.0, 15.02], [2.66, 5.76, 15.64], [2.66, 1.87, 15.64], [1.25, 0.0, 16.17], [5.04, 3.81, 17.0], [6.44, 5.68, 17.53], [6.44, 1.95, 17.53], [1.68, 3.81, 18.15], [3.81, 0.0, 18.32], [0.02, 7.63, 20.04], [5.47, 3.81, 20.2], [2.66, 1.95, 20.82], [2.66, 5.68, 20.82], [1.25, 3.81, 21.35], [5.04, 0.0, 22.18], [6.44, 1.87, 22.71], [6.44, 5.76, 22.71], [1.68, 7.63, 23.33], [3.81, 3.81, 23.5], [0.02, 3.81, 25.22], [5.47, 0.0, 25.38], [2.66, 5.76, 26.0], [2.66, 1.87, 26.0], [1.22, 0.02, 26.52], [5.05, 3.73, 27.34], [6.39, 5.64, 27.93], [6.56, 1.87, 27.95], [1.67, 4.16, 28.67], [3.79, 7.62, 28.46], [6.29, 6.88, 31.14], [5.47, 3.56, 30.41], [4.74, 1.59, 32.83], [2.96, 6.14, 31.16], [-0.01, 4.08, 32.76], [5.12, 5.57, 44.57], [3.21, 3.66, 44.58], [2.27, 6.52, 44.27], [7.02, 5.56, 42.66], [5.1, 7.48, 42.65], [4.16, 4.62, 41.81], [1.33, 5.57, 40.71], [3.2, 7.47, 40.71], [2.26, 2.71, 39.74], [3.22, 5.58, 38.7], [5.11, 3.68, 38.7], [4.21, 0.83, 37.7], [5.07, 5.56, 36.65], [3.21, 3.7, 36.75], [2.13, 6.61, 35.7], [6.97, 5.57, 34.69], [5.08, 7.41, 34.67], [4.09, 4.65, 33.54], [1.33, 1.76, 44.57], [7.0, 7.48, 44.58], [6.05, 2.71, 44.27], [3.23, 1.75, 42.66], [1.31, 3.67, 42.65], [0.37, 0.8, 41.81], [5.11, 1.76, 40.71], [6.99, 3.66, 40.71], [6.05, 6.52, 39.74], [7.0, 1.75, 38.71], [1.3, 7.46, 38.72], [0.31, 4.58, 37.68], [1.34, 1.75, 36.78], [6.99, 7.44, 36.72], [6.32, 2.5, 35.33], [3.25, 1.76, 34.9], [1.43, 3.67, 34.74], [1.81, 1.14, 32.47]], "largest_force_eV_per_A": 0.019}, "notes_on_the_results": {"warnings": ["Alone, the slab of K₂Se₃ has states deep in its gap, as a face that isn't fully reconstructed does. Its bare levels, the dipole and the work may therefore be far from a real surface's, and so may the line-up where the crystals hardly bond.", "The Fermi level has reached r²SCAN's own conduction band, whose carriers hold it back, so the barriers are less sure. The edges are read just behind the relaxed atoms.", "The joined cell has rearranged, moving an atom of Se in K₂Se₃ by 2.7 Å and an atom of Sr in SrPd₂ by 1.9 Å, and another search could end elsewhere.", "The crystals have begun to react or mix, and the values include that. These atoms have lost at least half of their shortest bonds to their own crystal, and are bonded to the other: 2 Se of K₂Se₃ (from Se to Pd), 1 Se of K₂Se₃ (from Se to Sr) and 1 Sr of SrPd₂ (from Pd to Se)."]}, "run_times": ["structure search with the learned potential PET-MAD and D3 (86 atoms): 340 s on 16 vCPUs (AMD EPYC).", "r²SCAN+rVV10 potentials and edges of a bulk crystal in our DFT code (10 atoms): 14 s on 16 vCPUs (AMD EPYC).", "HSE06 band edges of a bulk crystal in our DFT code (10 atoms): 18 s on 16 vCPUs (AMD EPYC).", "r²SCAN+rVV10 relaxation of a slab in our DFT code, 7 runs (36 to 86 atoms): 35 to 662 s each on 16 vCPUs (AMD EPYC).", "r²SCAN+rVV10 single point of a slab in our DFT code, 7 runs (36 to 86 atoms): 34 to 253 s each on 16 vCPUs (AMD EPYC)."]}